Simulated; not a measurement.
{"title": "Diffusion of He through Cu, as an interstitial", "series": ["He in elemental metals, between the sites", "Light impurities in Cu, between the sites"], "method": "Plane-wave PAW DFT in VASP 6.6.1, in a neutral periodic cell of the ideal crystal, of fixed size, with no spin–orbit coupling. The supercells have no spin, though PBEsol tested the guest's main structures for a moment. The learned potentials PET-MAD-S 1.6 and PET-OMAD-S 1.0 proposed structures and shaped the optimiser's steps, and give none of the values. r²SCAN relaxed them with quicker settings: a coarse 2×2×2 k-mesh, a smearing of 0.2 eV, a cutoff of 400 eV, and softer PAW datasets, some with fewer semicore shells. Those also gave the guest's force constants, by central differences with the host held still. Its final energies are single points at 500 eV, with the recommended or harder datasets, on a 6×6×6 mesh in the coarse mesh's density (Harris's energy), extrapolated from a smearing of 0.1 eV to none. For those each structure was given any symmetry that it had within 0.1 Å, and stretched to those datasets' lattice, which was relaxed at 800 eV. r²SCAN+rVV10, PBEsol and RPBE gave single points at those structures on the coarse mesh, stretched to each one's own lattice (for r²SCAN+rVV10 only to first order, by the pressure), and take r²SCAN's correction for the mesh and its force constants. Each relaxed its own gases and elements.", "search": "Between them the potentials found 7 forms and tried 47 paths. r²SCAN's runs on those that could matter numbered 8 for single points, 4 for relaxations and 3 for searches for saddles. Each new saddle that converged was followed down to its ends. Twenty random cases were searched again, harder and from another seed but with the same potentials. They gave no path that was over 0.02 eV (1%) lower. The guest may push out a host atom that stays near, but the crystal has no other defect. In a real film, grain boundaries are often much faster than the lattice.", "definitions": "A migration barrier is the highest saddle of the lowest path found on which the guest can travel without end in those directions, over its lowest form. Directions are on the conventional cell's three axes. The diffusivity is a lone interstitial's, from harmonic transition-state theory for each hop found, summed over the crystal's network of them. It counts only the guest's own vibrations, and leaves out the host's, tunnelling, recrossing, expansion, melting and changes of phase. The theory fails where a barrier is under a few kT, and an error of 0.1 eV is 0.75 decades at 400 °C. The activation energy and D₀ are those of the tangent to ln D against 1/kT. The permeability is the interstitials' steady flux times a film's thickness, with 1 bar of each named gas on one side and no guest on the other. It assumes a dilute solution, surfaces in equilibrium with the gases, and that no compound of the guest forms, so under a reactive gas it's only a coefficient, to be scaled down to the guest's real activity. A relaxation volume is the defect's swelling of the crystal at a fixed shape: the rise in the cell's pressure times its volume, over the bulk modulus for an even scaling of the perfect crystal. A free crystal's can differ much where the crystal is anisotropic or its atoms shift under pressure, and a small one even in sign. The strain energy is roughly what the even swelling would release, and hasn't been taken off.", "known_errors": "We found no sound measurement for this sort of guest and host, so these values are unchecked. In tests, a still finer mesh moved barriers by up to 0.04 eV (3%) in eight cases, harder datasets at 600 eV by up to 0.01 eV (1%) in six, and a self-consistent density by as much in five. The fine mesh's own correction can be 0.2 eV (about 10%), so the path that the coarse one chose may not be quite the lowest. The cell's size wasn't tested. Relaxation volumes come from the coarse mesh, and were up to 12% off for five interstitials, and probably about 20% for copper's vacancy, though one doubtful test gave 50%. A hop that seemed to lie well under the highest had only one single point, which can miss its top.", "doubts": ["Some of these results are doubtful; see the notes after them."], "host": {"name": "Cu", "structure": "face-centred cubic", "space_group": "Fm-3m (225)", "r²SCAN lattice constants, Å": [3.574, 3.574, 3.574], "r²SCAN bulk modulus, under a uniform stretch with no relaxation, GPa": 162, "supercell": "108 sites, about 11 Å or more from their images"}, "traps": "In r²SCAN, a vacancy binds this guest by 2.59 eV. With vacancies in equilibrium, r²SCAN has only about 10^-11 of the guests as interstitials at 400 °C. So a measured diffusivity would be that much lower, unless the guest moves faster with vacancies, which wasn't calculated. Such traps lower the effective diffusivity, but not the steady permeation by interstitials.", "values": {"migration barrier in all three dimensions, eV": {"static": {"r²SCAN": 0.08, "r²SCAN+rVV10": 0.09, "PBEsol": 0.06, "RPBE": 0.06}, "with zero-point energies": {"r²SCAN": 0.06, "r²SCAN+rVV10": 0.06, "PBEsol": 0.04, "RPBE": 0.04}}, "agreement": "r²SCAN, r²SCAN+rVV10, PBEsol and RPBE put the lowest static barrier from 0.06 to 0.09 eV, a spread of 38% of r²SCAN's value.", "diffusivity": {"log₁₀ D, with D in m²/s": {"100 °C": {"r²SCAN": -7.6, "r²SCAN+rVV10": -7.7, "PBEsol": -7.4, "RPBE": -7.4}, "400 °C": {"r²SCAN": -7.2, "r²SCAN+rVV10": -7.2, "PBEsol": -7.1, "RPBE": -7.1}, "800 °C": {"r²SCAN": -7.0, "r²SCAN+rVV10": -7.0, "PBEsol": -7.0, "RPBE": -6.9}}, "activation energy at 400 °C, eV": {"r²SCAN": 0.07, "r²SCAN+rVV10": 0.07, "PBEsol": 0.05, "RPBE": 0.05}, "log₁₀ D₀ at 400 °C, with D₀ in m²/s": {"r²SCAN": -6.7, "r²SCAN+rVV10": -6.7, "PBEsol": -6.7, "RPBE": -6.7}}, "log₁₀ of the permeability, in atoms m⁻¹ s⁻¹": {"under He": {"100 °C": {"r²SCAN": -41.1, "r²SCAN+rVV10": -42.6, "PBEsol": -41.1, "RPBE": -38.9}, "400 °C": {"r²SCAN": -15.4, "r²SCAN+rVV10": -16.2, "PBEsol": -15.4, "RPBE": -14.2}, "800 °C": {"r²SCAN": -3.4, "r²SCAN+rVV10": -3.9, "PBEsol": -3.4, "RPBE": -2.7}}}}, "the lowest form, in r²SCAN": {"form": "The guest lies 1.55 Å from the nearest site, which is one of Cu.", "guest's nearest atoms' distances, Å": {"Cu": [1.85, 1.85, 1.85, 1.85]}, "guest's Bader charge, e": -0.11, "guest's Bader volume, Å³": 3.9, "quanta of the guest's vibrations, meV": [58, 58, 58], "relaxation volume, Å³": 11.3, "strain energy of the fixed cell, eV": 0.05, "atoms around the guest (x y z from it, Å)": "Cu -1.07 -1.07 1.07; Cu 1.07 -1.07 -1.07; Cu -1.07 1.07 -1.07; Cu 1.07 1.07 1.07; Cu -0.90 -2.69 -0.90; Cu 0.90 -2.69 0.90; Cu -2.69 -0.90 -0.90; Cu -0.90 -0.90 -2.69; Cu 0.90 -0.90 2.69; Cu 2.69 -0.90 0.90; Cu -2.69 0.90 0.90; Cu -0.90 0.90 2.69; Cu 0.90 0.90 -2.69; Cu 2.69 0.90 -0.90; Cu -0.90 2.69 0.90; Cu 0.90 2.69 -0.90"}, "the highest saddle for travel in all three dimensions, in r²SCAN": {"on a hop in which": "the guest moves 1.55 Å", "form": "The guest lies 1.47 Å from the nearest site, which is one of Cu.", "guest's nearest atoms' distances, Å": {"Cu": [1.8, 1.8, 1.8]}, "guest's Bader charge, e": -0.11, "guest's Bader volume, Å³": 3.8, "quanta of the guest's vibrations across the path, meV": [65, 65], "relaxation volume, Å³": 11.5, "strain energy of the fixed cell, eV": 0.05, "atoms around the guest (x y z from it, Å)": "Cu 0.60 -1.59 -0.60; Cu -1.59 0.60 -0.60; Cu 0.60 0.60 1.59; Cu -1.35 -1.35 1.35; Cu 0.50 0.50 -2.33; Cu 2.33 0.50 -0.50; Cu 0.50 2.33 -0.50; Cu -1.30 -1.30 -2.28; Cu 2.28 -1.30 1.30; Cu -1.30 2.28 1.30; Cu -1.32 -3.11 -0.49; Cu 0.49 -3.11 1.32; Cu -3.11 -1.32 -0.49; Cu 0.49 -1.32 3.11; Cu -3.11 0.49 1.32; Cu -1.32 0.49 3.11"}, "path": {"about": "These hops can be repeated without end, with any steps between forms that differ by under 0.35 Å, which are taken to have no barrier and aren't listed. Energies here are r²SCAN's with the quicker settings, which can be 0.1 eV or more off, over form A, which is the lowest. A form with no energy wasn't fully relaxed in DFT, and its shape may be a learned potential's.", "forms": {"A": {"energy, eV": 0.0, "form": "The guest lies 1.55 Å from the nearest site, which is one of Cu.", "guest's nearest atoms' distances, Å": {"Cu": [1.85, 1.85, 1.85, 1.85]}}, "B": {"energy, eV": -0.02, "form": "The guest lies 1.79 Å from the nearest site, which is one of Cu.", "guest's nearest atoms' distances, Å": {"Cu": [2.0, 2.0, 2.0, 2.0, 2.0, 2.0]}}}, "hops": [{"from": "B", "to": "A", "in which": "the guest moves 1.55 Å", "top, eV": 0.06}, {"from": "A", "to": "B", "in which": "the guest moves 1.55 Å", "top, eV": 0.06}]}, "notes_on_the_results": {"doubts": ["With zero-point energies the barrier is under 2 kT at 400 °C, so the diffusivities are only rough."]}, "run_times": ["a perfect crystal, relaxed in r²SCAN in VASP, 3 runs (1 atoms): 43 to 139 s each on 32 vCPUs (AMD EPYC).", "a perfect crystal, relaxed in PBEsol in VASP, 2 runs (1 atoms): 47 to 59 s each on 32 vCPUs (AMD EPYC).", "a perfect crystal, relaxed in RPBE in VASP, 2 runs (1 atoms): 54 to 70 s each on 32 vCPUs (AMD EPYC, Intel Xeon).", "a perfect crystal, relaxed in r²SCAN+rVV10 in VASP, 2 runs (1 atoms): 77 to 83 s each on 32 vCPUs (Intel Xeon).", "a reference gas, relaxed in r²SCAN in VASP, with its vibrations (1 atoms): 48 s on 16 vCPUs (AMD EPYC).", "a reference gas, relaxed in PBEsol in VASP, with its vibrations (1 atoms): 33 s on 16 vCPUs (AMD EPYC).", "a reference gas, relaxed in RPBE in VASP, with its vibrations (1 atoms): 43 s on 16 vCPUs (AMD EPYC).", "a reference gas, relaxed in r²SCAN+rVV10 in VASP, with its vibrations (1 atoms): 65 s on 16 vCPUs (AMD EPYC).", "single points in r²SCAN and r²SCAN+rVV10 in VASP, with Bader charges by critic2, and r²SCAN's levels on the fine mesh, 5 runs (108 to 109 atoms): 1,473 to 3,241 s each on 32 vCPUs (AMD EPYC, Intel Xeon).", "a PBEsol single point in VASP, on the coarse mesh, 5 runs (108 to 109 atoms): 622 to 845 s each on 16 vCPUs (AMD EPYC).", "a RPBE single point in VASP, on the coarse mesh, 5 runs (108 to 109 atoms): 580 to 782 s each on 16 vCPUs (AMD EPYC, Intel Xeon).", "a search for forms and paths with the learned potential PET-MAD-S 1.6, which only proposes structures (109 atoms): 295 s on 8 vCPUs (AMD EPYC).", "a search for forms and paths with the learned potential PET-OMAD-S 1.0, which only proposes structures (109 atoms): 304 s on 8 vCPUs (AMD EPYC).", "the choice of the next runs, with any further paths from the learned potential PET-MAD-S 1.6, 6 runs: 2 to 3 s each on 4 vCPUs (AMD EPYC).", "a r²SCAN single point in VASP, to screen a proposed structure, 8 runs (109 atoms): 534 to 795 s each on 16 vCPUs (AMD EPYC, Intel Xeon).", "a r²SCAN relaxation in VASP, with the guest's force constants, 4 runs (109 atoms): 1,631 to 3,077 s each on 32 vCPUs (AMD EPYC, Intel Xeon).", "a r²SCAN search for a saddle in VASP, with the guest's force constants and a descent to its ends, 3 runs (109 atoms): 2,793 to 5,144 s each on 32 vCPUs (AMD EPYC).", "PBEsol single points in VASP, with and without spin, 2 runs (109 atoms): 1,342 to 1,545 s each on 16 vCPUs (AMD EPYC)."]}